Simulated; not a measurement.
{"formula": "MnFeGe", "space_group": "Pnma", "property": "magnetic ground state among collinear orders", "method": {"name": "r²SCAN", "program": "dft", "known_error": "On metals of V to Ni other than oxides and halides in our tests, it told rightly whether a magnet has a net moment or is an antiferromagnet in 82 of 96, made strong magnets' net moments 14% too large on average, and gave moments to 13 of 22 that have no magnetic order. Its competing phases and elements may have used one too. Put on one zero, their energies agreed within 0.13 meV per atom in nine of ten, but about one magnetic run in fifty ended in another state."}, "notes": ["The moments are spins alone, and a site's is that within a sphere whose radius is about 0.4 of its atom's shortest bond.", "Moments that are too large can reverse the polarisation's sign, as they do in iron.", "In our tests r²SCAN made most magnetic metals' net moments too large, a few by over half. A weak moment can be several times too large, and even a large one may not be real.", "r²SCAN's large moments on Mn made several metals' volumes over 5% too large in our tests."], "caution": "Some of these results are doubtful; see the notes after them.", "structure": {"cell": {"a": 6.561, "b": 3.181, "c": 7.658}, "sites": [["Mn", "4c", 0.057, 0.25, 0.1693], ["Fe", "4c", 0.1222, 0.25, 0.5738], ["Ge", "4c", 0.2449, 0.25, 0.8721]], "relaxed_in": "r²SCAN", "starting_structure": "a guess, made by putting other elements into another crystal's structure, and relaxing or resizing it with learned potentials"}, "values": {"magnetic_order": "ferromagnetic", "kind_of_order_is_decided_in_this_method": true, "net_moment_μB_per_formula_unit": 5.4, "magnetisation_T": 1.58, "site_moments_μB": {"Mn": 3.37, "Fe": 2.3, "Ge": -0.13}, "spin_polarisation_at_fermi_level_percent": -8, "list_of_orders": [{"order": "parallel spins", "energy_meV_per_magnetic_atom": 0}, {"order": "spins opposed in none of the Fe–Fe pairs at 2.53 Å, all of the Fe–Mn pairs at 2.74 Å, none at 2.79 Å and all of the Fe–Fe pairs at 4.25 Å", "energy_meV_per_magnetic_atom": 132}, {"order": "spins opposed in none of the Fe–Fe pairs at 2.53 Å, none of the Fe–Mn pairs at 2.74 Å, all at 2.79 Å and all of the Fe–Fe pairs at 4.25 Å", "energy_meV_per_magnetic_atom": 136}, {"order": "spins opposed in all of the Fe–Fe pairs at 2.53 Å, none of the Fe–Mn pairs at 2.74 Å, none at 2.79 Å and none of the Fe–Fe pairs at 4.25 Å", "energy_meV_per_magnetic_atom": 164}, {"order": "Fe opposed to Mn (spins opposed in none of the Fe–Fe pairs at 2.53 Å, all of the Fe–Mn pairs at 2.74 Å, all at 2.79 Å and none of the Fe–Fe pairs at 4.25 Å)", "energy_meV_per_magnetic_atom": 226}]}, "ground_state": {"method": "r²SCAN", "program": "dft", "energy_above_hull_meV_per_atom": 0}, "notes_on_the_results": {"notes": ["By their coarse meshes of k-points, the list's energies can be several meV off.", "The polarisation is averaged over about 0.1 eV, and is negative since it favours the minority spin.", "This is the lowest state found from 21 collinear starts. The list's distances and energies, per Mn or Fe atom, are from rougher runs with fewer k-points, on the structure relaxed from parallel spins. With the two compared states relaxed and with the full k-points, the best other state lies 100 meV per Mn or Fe atom higher. The list leaves out further states, from +161 up."]}}